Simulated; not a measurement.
{"material": "F-43m CdS(110) on Fm-3m K₂SiF₆(110)", "family": "junctions of semiconductors and insulators", "design": {"substrate": "K2SiF6", "film": "CdS F-43m", "fit": 1}, "method": "One abrupt interface between two stoichiometric slabs in vacuum, at 0 K, with the film strained to the substrate. Indices are on the axes of each space group's standard setting. Each crystal was relaxed beforehand in r²SCAN+rVV10 in VASP. The learned potential PET-MAD ranked its faces and endings, and with D3 chose the arrangement, and but for magnetic metals and some other magnets set the film's thinning and inner displacements and each slab's far face, which DFT holds as they are. r²SCAN+rVV10 in our DFT code (PAW, 480 eV, dipole correction) relaxed up to 6 Å on each side of the interface, and the same atoms of each slab alone, for up to three pairs of endings. The values are those of the pair with the highest work of separation less the cost of its two cuts, which is the potential's less what the bare slabs gain in DFT. Band edges are those of the unstrained bulk crystals in HSE06, plus any spin–orbit shift from r²SCAN in VASP, lined up by the atoms' potentials in each slab's middle, and followed to the interface along any field there.", "check_against_measurements": {"summary": "The valence offsets were compared with published measurements on 103 pairs, whatever face was measured, and the conduction offsets on 40, many of them derived from measured gaps. They were 0.91 and 0.93 eV off (root mean square). Half of the valence offsets were within 0.38 eV, but 19 missed by over 1 eV, and the worst by 3.9 eV. Sorted afterwards, those with a face that is said to be made neutral by a partly filled plane, or with a warning of a field, did no better than predicting no change, and those with a gap of over 6 eV were about 1.2 eV off. The work and the dipole are unchecked. About a fifth of the library was added after this comparison: most of its magnets, ordered alloys and semimetals, every crystal of over 24 atoms, and those with Pr, Nd or a noble gas.", "properties": {"valence offset": {"bar": "missed, with a mean error in a change of 0.92 eV, against a bar of 0.35 and 1.76 for predicting no change", "least_change_taken_as_resolved": "0.95 eV"}, "conduction offset": {"bar": "missed, with a mean error in a change of 0.70 eV, against a bar of 0.35 and 1.42 for predicting no change", "least_change_taken_as_resolved": "0.95 eV"}}}, "known_limit": "Our DFT code often warns that a k-mesh, which is shifted off Γ, lacks the crystal's symmetry. For 107 bulk crystals with that warning, the HSE06 gaps were within 0.1 eV of VASP's. Its effect on the slabs is untested.", "warnings": ["Nothing tests how far the two crystals would react in time, or whether this interface could be grown. Other faces, endings or oxygen contents can give very different values."], "substrate": {"formula": "K2SiF6", "space_group": "Fm-3m", "lattice_lengths_A": [7.905, 7.905, 7.905], "face": "(110)", "cells_in_the_ending": 1, "outer_planes_before_relaxing": "F₂, K₂SiF₂ at 1.2 Å, F₂ at 2.4 Å, F₂ at 2.8 Å", "on_the_relaxed_bare_face": "each element's outermost atom lies at a depth of 0.0 Å for F, 1.1 Å for Si and 1.2 Å for K", "hse06_gap_eV": 10.2, "r2scan_rvv10_gap_without_spin_orbit_coupling_eV": 8.76, "spin_orbit_coupling_included": false, "bare_ionisation_energy_eV": 10.39, "bare_electron_affinity_eV": 0.18}, "film": {"formula": "CdS", "space_group": "F-43m", "lattice_lengths_A": [5.862, 5.862, 5.862], "face": "(110)", "cells_in_the_ending": 1, "outer_planes_before_relaxing": "CdS, CdS at 2.1 Å", "on_the_relaxed_bare_face": "each element's outermost atom lies at a depth of 0.0 Å for S and 0.7 Å for Cd", "note": "The lattice lengths are the unstrained crystal's, and the bare levels the strained film's.", "hse06_gap_eV": 2.11, "r2scan_rvv10_gap_without_spin_orbit_coupling_eV": 1.5, "spin_orbit_coupling_included": true, "bare_ionisation_energy_eV": 6.64, "bare_electron_affinity_eV": 4.53}, "fit": "2 cells of CdS(110) on 1 of K₂SiF₆(110), with [001] along [1-10], in 44.2 Å² and 107 atoms; the film is strained by −4.7% and −4.7% in the plane and +5.2% along its normal", "values": {"valence_offset_eV": 4.44, "conduction_offset_eV": -3.65, "work_of_separation_J_per_m2": 0.33, "shortest_distance_across_A": 2.49, "interface_dipole_eV": 0.7, "alignment": "straddling (type I), with the lower conduction edge in CdS and the higher valence edge in CdS"}, "standard_errors": {}, "definitions": {"valence_offset_eV": "The film's valence edge less the substrate's.", "conduction_offset_eV": "The film's conduction edge less the substrate's.", "work_of_separation_J_per_m2": "The energy to part the interface into two relaxed slabs, with the film still strained.", "shortest_distance_across_A": "The shortest distance between an atom of the substrate and one of the film.", "interface_dipole_eV": "How far joining raises the film's levels against the substrate's, from where a common vacuum level puts them."}, "search": ["the learned potential PET-MAD, with D3's dispersion, relaxed 32 placings, and has a work of separation of 0.38 J/m² for this one", "K₂SiF₆ ends, before relaxing and in one cell of its face, in F₂, K₂SiF₂ at 1.2 Å, F₂ at 2.4 Å, F₂ at 2.8 Å", "CdS ends, before relaxing and in one cell of its face, in CdS, CdS at 2.1 Å"], "other_endings": [], "bonding": "shortest distance across 2.49 Å (Cd–F, the film's atom first); contacts within 1.17 times their covalent radii and 0.7 Å of both atoms' shortest: S–K 4.5 per nm² at 3.24 Å", "structure": {"cell_A": [[5.589, 0.0, 0.0], [0.0, 7.905, 0.0], [0.0, 0.0, 57.6]], "symbols": "F F K K Si F F F F F F K K Si F F F F F F K K Si F F F F F F K K Si F F F F F F K K Si F F F F F F K K Si F F F F F F K K Si F F F F Cd S Cd S Cd S Cd S Cd S Cd S Cd S Cd S Cd S Cd S Cd S Cd S Cd S Cd S Cd S Cd S Cd S Cd S Cd S Cd S Cd S Cd S", "substrate_atoms": 63, "positions_from_the_learned_potential_A": [[4.36, 0.01, 7.13], [1.22, 0.01, 7.13], [2.79, 1.87, 8.34], [2.79, 6.04, 8.33], [5.59, 0.0, 8.27], [5.59, 6.21, 8.32], [5.58, 1.7, 8.32], [1.19, 0.0, 9.51], [4.4, 0.0, 9.51], [1.6, 3.95, 9.86], [3.98, 3.95, 9.86], [5.59, 5.96, 11.11], [5.59, 1.95, 11.11], [2.79, 3.95, 11.08], [2.79, 2.26, 11.07], [2.79, 5.65, 11.08], [3.99, 3.95, 12.27], [1.59, 3.95, 12.27], [4.39, 0.0, 12.75], [1.2, 0.0, 12.75], [2.79, 1.98, 13.95], [2.79, 5.93, 13.95], [0.0, 0.0, 13.95], [5.59, 6.21, 13.95], [5.59, 1.7, 13.95], [1.2, 0.0, 15.15], [4.39, 0.0, 15.15], [1.59, 3.95, 15.54], [4.0, 3.95, 15.54], [0.0, 5.93, 16.74], [5.59, 1.98, 16.74], [2.79, 3.95, 16.74], [2.79, 2.25, 16.74], [2.79, 5.65, 16.74], [4.0, 3.95, 17.95], [1.59, 3.95, 17.95], [4.39, 0.0, 18.34], [1.2, 0.0, 18.34], [2.79, 1.98, 19.54], [2.79, 5.93, 19.54], [0.0, 0.0, 19.54], [0.0, 6.21, 19.54], [0.0, 1.7, 19.54], [1.2, 0.0, 20.74], [4.39, 0.0, 20.74], [1.59, 3.96, 21.24], [3.99, 3.95, 21.22], [5.58, 5.93, 22.35], [5.59, 1.97, 22.35], [2.8, 3.95, 22.43], [2.8, 2.26, 22.43], [2.8, 5.64, 22.43], [4.01, 3.95, 23.63], [1.62, 3.95, 23.65], [4.24, 0.0, 24.22], [1.03, 0.0, 23.79], [2.85, 2.01, 25.26], [2.85, 5.89, 25.26], [0.05, 0.0, 25.17], [0.03, 6.22, 25.17], [0.04, 1.69, 25.17], [1.46, 7.9, 26.11], [4.7, 0.0, 26.61], [0.73, 0.01, 49.78], [1.99, 1.98, 50.47], [3.09, 1.98, 48.23], [4.62, 0.0, 48.01], [0.35, 7.9, 45.87], [1.88, 1.97, 45.96], [3.09, 1.96, 43.75], [4.63, 7.89, 43.75], [0.3, 7.89, 41.57], [1.83, 1.96, 41.57], [3.09, 1.96, 39.39], [4.63, 7.89, 39.39], [0.3, 7.89, 37.21], [1.83, 1.96, 37.21], [3.09, 1.96, 35.03], [4.63, 7.89, 35.03], [0.29, 7.9, 32.84], [1.86, 1.95, 32.84], [3.07, 1.9, 30.59], [4.69, 0.0, 30.63], [0.55, 0.01, 28.56], [1.96, 2.04, 28.38], [0.73, 3.96, 49.78], [1.99, 5.93, 50.47], [3.09, 5.93, 48.23], [4.62, 3.96, 48.01], [0.35, 3.94, 45.87], [1.88, 5.92, 45.96], [3.09, 5.91, 43.75], [4.63, 3.94, 43.75], [0.3, 3.94, 41.57], [1.83, 5.91, 41.57], [3.09, 5.91, 39.39], [4.63, 3.94, 39.39], [0.3, 3.94, 37.21], [1.83, 5.91, 37.21], [3.09, 5.91, 35.03], [4.63, 3.94, 35.03], [0.35, 3.94, 32.9], [1.86, 5.94, 32.84], [3.07, 6.0, 30.6], [4.53, 3.95, 30.83], [0.66, 3.96, 29.11], [1.96, 5.88, 28.38]], "relaxed_positions_A": [[4.36, 0.01, 7.13], [1.22, 0.01, 7.13], [2.79, 1.87, 8.34], [2.79, 6.04, 8.33], [5.59, 0.0, 8.27], [5.59, 6.21, 8.32], [5.58, 1.7, 8.32], [1.19, 0.0, 9.51], [4.4, 0.0, 9.51], [1.6, 3.95, 9.86], [3.98, 3.95, 9.86], [5.59, 5.96, 11.11], [5.59, 1.95, 11.11], [2.79, 3.95, 11.08], [2.79, 2.26, 11.07], [2.79, 5.65, 11.08], [3.99, 3.95, 12.27], [1.59, 3.95, 12.27], [4.39, 0.0, 12.75], [1.2, 0.0, 12.75], [2.79, 1.98, 13.95], [2.79, 5.93, 13.95], [0.0, 0.0, 13.95], [5.59, 6.21, 13.95], [5.59, 1.7, 13.95], [1.2, 0.0, 15.15], [4.39, 0.0, 15.15], [1.59, 3.95, 15.54], [4.0, 3.95, 15.54], [0.0, 5.93, 16.74], [5.59, 1.98, 16.74], [2.79, 3.95, 16.74], [2.79, 2.25, 16.74], [2.79, 5.65, 16.74], [4.0, 3.95, 17.95], [1.59, 3.95, 17.95], [4.39, 0.0, 18.34], [1.2, 0.0, 18.34], [2.79, 1.98, 19.54], [2.79, 5.93, 19.54], [0.0, 0.0, 19.54], [0.0, 6.21, 19.54], [0.0, 1.7, 19.54], [1.2, 0.0, 20.74], [4.39, 0.0, 20.74], [1.59, 3.95, 21.21], [3.99, 3.95, 21.19], [5.58, 5.92, 22.35], [5.58, 1.98, 22.35], [2.8, 3.95, 22.4], [2.8, 2.26, 22.4], [2.8, 5.64, 22.4], [4.01, 3.95, 23.59], [1.61, 3.95, 23.61], [4.25, 0.0, 24.17], [1.04, 0.0, 23.76], [2.86, 2.0, 25.24], [2.86, 5.9, 25.24], [0.06, 0.0, 25.14], [0.04, 6.21, 25.12], [0.04, 1.69, 25.12], [1.45, 7.91, 26.08], [4.69, -0.0, 26.56], [0.73, 0.02, 49.78], [1.99, 1.99, 50.47], [3.08, 1.99, 48.23], [4.62, 0.02, 48.01], [0.34, 7.91, 45.87], [1.88, 1.98, 45.96], [3.09, 1.97, 43.75], [4.63, 7.9, 43.75], [0.29, 7.9, 41.57], [1.83, 1.97, 41.57], [3.09, 1.97, 39.39], [4.63, 7.9, 39.39], [0.29, 7.9, 37.21], [1.83, 1.97, 37.21], [3.09, 1.97, 35.03], [4.63, 7.9, 35.03], [0.28, 7.9, 32.85], [1.86, 1.95, 32.83], [3.08, 1.91, 30.6], [4.7, -0.0, 30.61], [0.59, -0.0, 28.56], [1.98, 2.04, 28.36], [0.73, 3.97, 49.78], [1.99, 5.95, 50.47], [3.08, 5.94, 48.23], [4.62, 3.97, 48.01], [0.34, 3.96, 45.87], [1.88, 5.93, 45.96], [3.09, 5.92, 43.75], [4.63, 3.95, 43.75], [0.29, 3.95, 41.57], [1.83, 5.93, 41.57], [3.09, 5.92, 39.39], [4.63, 3.95, 39.39], [0.29, 3.95, 37.21], [1.83, 5.93, 37.21], [3.09, 5.92, 35.03], [4.63, 3.95, 35.03], [0.36, 3.95, 32.91], [1.86, 5.95, 32.83], [3.08, 6.0, 30.6], [4.54, 3.95, 30.83], [0.66, 3.95, 29.1], [1.98, 5.86, 28.36]], "largest_force_eV_per_A": 0.033}, "run_times": ["structure search with the learned potential PET-MAD and D3 (107 atoms): 239 s on 16 vCPUs (AMD EPYC).", "r²SCAN+rVV10 potentials and edges of a bulk crystal in our DFT code, 2 runs (2 to 9 atoms): 5 to 13 s each on 16 vCPUs (AMD EPYC, Intel Xeon).", "HSE06 band edges of a bulk crystal in our DFT code, 2 runs (2 to 9 atoms): 7 to 10 s each on 16 vCPUs (AMD EPYC, Intel Xeon).", "r²SCAN+rVV10 relaxation of a slab in our DFT code, 3 runs (44 to 107 atoms): 32 to 412 s each on 16 vCPUs (AMD EPYC, Intel Xeon).", "r²SCAN+rVV10 single point of a slab in our DFT code, 3 runs (44 to 107 atoms): 42 to 184 s each on 16 vCPUs (Intel Xeon)."]}